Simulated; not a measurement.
{"formula": "Gd6MoO12", "space_group": "R-3", "property": "pair of antisites", "of": {"defect": "Gd and Mo on each other's sites", "charge": 0}, "method": {"name": "r²SCAN supercell, relaxed in a fixed cell", "program": "dft", "known_error": "It wasn't checked against measurement; in our tests larger cells changed it by up to 0.52 eV, and may change it by more where the two atoms aren't neighbours or leave their sites."}, "notes": ["Two nearby atoms of unlike elements, from among Gd and Mo, were exchanged in an antiferromagnetic supercell of 114 atoms that repeats every 11.8 Å, and all atoms were relaxed in the fixed cell.", "Only the neutral defect was calculated, though in a crystal with a gap a charged one may cost less.", "The remaining notes are on the crystal's structure and ground state.", "The gap in r²SCAN is typically 20 to 30% too narrow, by our tests.", "r²SCAN can choose the wrong magnetic order, or give one to a crystal that really has none."], "values": {"energy_to_exchange_two_nearby_atoms_eV": 1.47}, "structure": {"cell": {"a": 9.884, "c": 9.473}, "sites": [["Gd", "18f", 0.0445, 0.2563, 0.6447], ["Mo", "3a", 0, 0, 0], ["O", "18f", 0.0342, 0.2243, 0.4014], ["O", "18f", 0.0392, 0.1812, 0.8895]], "relaxed_in": "r²SCAN", "starting_structure": "a guess, made by putting other elements into another crystal's structure, and relaxing or resizing it with learned potentials"}, "ground_state": {"method": "r²SCAN", "program": "dft", "energy_above_hull_meV_per_atom": 0, "magnetic_order": "antiferromagnetic"}, "notes_on_the_results": {"notes": ["The cheapest pair is Gd–Mo (4.10 Å), whose exchange takes 1.47 eV.", "The mean distance to the atoms that were nearest to each site goes from 2.33 to 1.95 Å with Mo on Gd's site (6 O, which end at 1.84 to 2.13 Å) and from 1.94 to 2.30 Å with Gd on Mo's site (6 O, which end at 2.22 to 2.53 Å). The distances that shorten by 0.4 Å or more, to under 3.6 Å, are 2 Mo–O from 2.44 to 1.86 Å, 1 O–O from 3.28 to 2.55 Å, 2 O–O from 2.98 to 2.56 Å, 1 O–O from 3.14 to 2.56 Å, 1 O–O from 3.74 to 2.88 Å, 1 O–O from 3.40 to 2.88 Å and 3 more, which may include new bonds. In all, 2 O move by 0.6 to 0.7 Å.", "The exchanged atoms' moments: Gd +6.8 μB, against +6.8 on its own site. Each is counted in a sphere whose size follows the atom's shortest bond, so part of a change can come from that. The crystal's gap in r²SCAN is 2.42 eV, and the swap leaves no level deep in it, and no free electrons or holes. Its filled levels lie up to about 0.2 eV above the valence band.", "A learned potential (PET-OMat) gave DFT its first guesses, and found no other low minimum by pushing the atoms around this pair, leaving aside any in which it goes back. Also relaxed: Gd–Mo (3.61 Å), 0.46 eV higher."]}, "run_times": {"this_property": ["The learned potential PET-OMat, relaxations of a supercell with an antisite pair (114 atoms, 2 defect positions): 93 s on 16 vCPUs (AMD EPYC).", "r²SCAN relaxation in a fixed cell, 3 runs (114 atoms, 4 k-points, spin-polarised): from 83 s (6 steps) to 5.8 min (8 steps) on 16 vCPUs, summing to 11 min.", "r²SCAN single point, 7 runs (114 atoms, spin-polarised): from 42 s (4 k-points) to 6.5 min (12 k-points) on 16 vCPUs, summing to 12 min.", "r²SCAN single point, 2 runs (19 atoms, spin-polarised): 36 s (24 k-points) and 81 s (72 k-points) on 4 vCPUs (Intel Xeon).", "Together these used 6.6 vCPU-hours.", "Its runs, timed or not, include those on the perfect crystal."]}}